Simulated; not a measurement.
{"title": "Diffusion of F through RuO₂, as an interstitial", "series": ["F in conducting borides, oxides and phosphides, between the sites", "Light impurities in RuO₂, between the sites"], "method": "Plane-wave PAW DFT in VASP 6.6.1, in a neutral periodic cell of the ideal crystal, of fixed size, with no spin–orbit coupling. The supercells have no spin, though PBEsol tested the guest's main structures for a moment. The learned potentials PET-MAD-S 1.6 and PET-OMat-S 1.0 proposed structures and shaped the optimiser's steps, and give none of the values. r²SCAN relaxed them with quicker settings: a coarse 2×2×2 k-mesh, a smearing of 0.2 eV, a cutoff of 400 eV, and softer PAW datasets, some with fewer semicore shells. Those also gave the guest's force constants, by central differences with the host held still. Its final energies are single points at 500 eV, with the recommended or harder datasets, on a 5×5×5 mesh in the coarse mesh's density (Harris's energy), extrapolated from a smearing of 0.1 eV to none. For those each structure was given any symmetry that it had within 0.1 Å, and stretched to those datasets' lattice, which was relaxed at 800 eV. r²SCAN+rVV10, PBEsol and RPBE gave single points at those structures on the coarse mesh, stretched to each one's own lattice (for r²SCAN+rVV10 only to first order, by the pressure), and take r²SCAN's correction for the mesh and its force constants. Each relaxed its own gases and elements.", "search": "Between them the potentials found 35 forms and tried 202 paths. r²SCAN's runs on those that could matter numbered 63 for single points, 3 for relaxations and 15 for searches for saddles. Each new saddle that converged was followed down to its ends. Twenty random cases were searched again, harder and from another seed but with the same potentials. They gave no path that was over 0.02 eV (1%) lower. The guest may push out a host atom that stays near, but the crystal has no other defect. In a real film, grain boundaries are often much faster than the lattice.", "definitions": "A migration barrier is the highest saddle of the lowest path found on which the guest can travel without end in those directions, over its lowest form. Directions are on the conventional cell's three axes. The diffusivity is a lone interstitial's, from harmonic transition-state theory for each hop found, summed over the crystal's network of them. It counts only the guest's own vibrations, and leaves out the host's, tunnelling, recrossing, expansion, melting and changes of phase. The theory fails where a barrier is under a few kT, and an error of 0.1 eV is 0.75 decades at 400 °C. The activation energy and D₀ are those of the tangent to ln D against 1/kT. The permeability is the interstitials' steady flux times a film's thickness, with 1 bar of each named gas on one side and no guest on the other. It assumes a dilute solution, surfaces in equilibrium with the gases, and that no compound of the guest forms, so under a reactive gas it's only a coefficient, to be scaled down to the guest's real activity. A relaxation volume is the defect's swelling of the crystal at a fixed shape: the rise in the cell's pressure times its volume, over the bulk modulus for an even scaling of the perfect crystal. A free crystal's can differ much where the crystal is anisotropic or its atoms shift under pressure, and a small one even in sign. The strain energy is roughly what the even swelling would release, and hasn't been taken off.", "known_errors": "We found no sound measurement for this sort of guest and host, so these values are unchecked. In tests, a still finer mesh moved barriers by up to 0.04 eV (3%) in eight cases, harder datasets at 600 eV by up to 0.01 eV (1%) in six, and a self-consistent density by as much in five. The fine mesh's own correction can be 0.2 eV (about 10%), so the path that the coarse one chose may not be quite the lowest. The cell's size wasn't tested. Relaxation volumes come from the coarse mesh, and were up to 12% off for five interstitials, and probably about 20% for copper's vacancy, though one doubtful test gave 50%. A hop that seemed to lie well under the highest had only one single point, which can miss its top.", "doubts": ["In tests with spin in another program, r²SCAN gave this crystal moments, alone or around a vacancy, which are probably an error of that functional. These runs leave them out.", "Some of these results are doubtful; see the notes after them."], "host": {"name": "RuO₂", "structure": "rutile", "space_group": "P4_2/mnm (136)", "r²SCAN lattice constants, Å": [4.482, 4.482, 3.11], "r²SCAN bulk modulus, under a uniform stretch with no relaxation, GPa": 290, "supercell": "144 sites, about 13 Å or more from their images", "formation energy, eV per atom": {"r²SCAN": -1.17, "r²SCAN+rVV10": -1.22, "PBEsol": -1.11, "RPBE": -0.84}, "r²SCAN mean Bader charges, e": {"Ru": 1.82, "O": -0.91}}, "traps": "In r²SCAN, the O vacancy binds this guest by 6.49 eV. In r²SCAN, the Ru vacancy binds this guest by 2.16 eV. That vacancy isn't a plain one: with the guest a host atom leaves its site. With vacancies in equilibrium, r²SCAN has at most about 10^-18 of the guests as interstitials at 400 °C. So a measured diffusivity would be that much lower, unless the guest moves faster with vacancies, which wasn't calculated. Such traps lower the effective diffusivity, but not the steady permeation by interstitials.", "values": {"migration barrier along [0 0 1], eV": {"static": {"r²SCAN": 0.15, "r²SCAN+rVV10": 0.16, "PBEsol": 0.13, "RPBE": 0.15}, "with zero-point energies": {"r²SCAN": 0.14, "r²SCAN+rVV10": 0.14, "PBEsol": 0.11, "RPBE": 0.13}}, "migration barrier in all three dimensions, eV": {"note": "In r²SCAN+rVV10 and PBEsol this barrier is an estimate, as the highest hop there has no final energy. That hop keeps its height, with the quicker settings, relative to the nearest saddle in energy that has one.", "static": {"r²SCAN": 0.78, "r²SCAN+rVV10": 0.86, "PBEsol": 1.09, "RPBE": 0.76}, "with zero-point energies": {"r²SCAN": 0.77, "r²SCAN+rVV10": 0.85, "PBEsol": 1.07, "RPBE": 0.74}}, "agreement": "r²SCAN, r²SCAN+rVV10, PBEsol and RPBE put the lowest static barrier from 0.13 to 0.16 eV, a spread of 20% of r²SCAN's value.", "diffusivity in the fastest direction": {"direction, in r²SCAN at 400 °C": "along [0 0 1]", "log₁₀ D, with D in m²/s": {"100 °C": {"r²SCAN": -9.2, "r²SCAN+rVV10": -9.2, "PBEsol": -8.8, "RPBE": -9.2}, "400 °C": {"r²SCAN": -8.4, "r²SCAN+rVV10": -8.4, "PBEsol": -8.2, "RPBE": -8.4}, "800 °C": {"r²SCAN": -8.1, "r²SCAN+rVV10": -8.0, "PBEsol": -7.9, "RPBE": -8.1}}, "activation energy at 400 °C, eV": {"r²SCAN": 0.13, "r²SCAN+rVV10": 0.13, "PBEsol": 0.1, "RPBE": 0.12}, "log₁₀ D₀ at 400 °C, with D₀ in m²/s": {"r²SCAN": -7.4, "r²SCAN+rVV10": -7.4, "PBEsol": -7.4, "RPBE": -7.5}}, "diffusivity in the slowest direction": {"direction, in r²SCAN at 400 °C": "within the (0 0 1) plane", "log₁₀ D, with D in m²/s": {"100 °C": {"r²SCAN": -18.1, "r²SCAN+rVV10": -19.2, "PBEsol": -22.1, "RPBE": -17.7}, "400 °C": {"r²SCAN": -13.6, "r²SCAN+rVV10": -14.1, "PBEsol": -15.7, "RPBE": -13.3}, "800 °C": {"r²SCAN": -11.5, "r²SCAN+rVV10": -11.9, "PBEsol": -12.8, "RPBE": -11.3}}, "activation energy at 400 °C, eV": {"r²SCAN": 0.75, "r²SCAN+rVV10": 0.82, "PBEsol": 1.06, "RPBE": 0.72}, "log₁₀ D₀ at 400 °C, with D₀ in m²/s": {"r²SCAN": -8.0, "r²SCAN+rVV10": -8.0, "PBEsol": -7.8, "RPBE": -7.8}}, "log₁₀ of the permeability in the fastest direction, in atoms m⁻¹ s⁻¹": {"under F₂": {"100 °C": {"r²SCAN": -8.3, "r²SCAN+rVV10": -5.6, "PBEsol": -7.6, "RPBE": -14.9}, "400 °C": {"r²SCAN": 3.4, "r²SCAN+rVV10": 4.8, "PBEsol": 3.7, "RPBE": -0.3}, "800 °C": {"r²SCAN": 8.8, "r²SCAN+rVV10": 9.7, "PBEsol": 9.0, "RPBE": 6.5}}, "under HF and H₂": {"100 °C": {"r²SCAN": -45.7, "r²SCAN+rVV10": -43.0, "PBEsol": -44.7, "RPBE": -50.6}, "400 °C": {"r²SCAN": -17.5, "r²SCAN+rVV10": -16.0, "PBEsol": -17.0, "RPBE": -20.3}, "800 °C": {"r²SCAN": -4.4, "r²SCAN+rVV10": -3.5, "PBEsol": -4.1, "RPBE": -6.1}}}}, "the lowest form, in r²SCAN": {"form": "The guest lies 1.39 Å from the nearest site, which is one of O. Site with no atom of its own within 0.7 Å: O (1.4 Å from the guest). An atom of O (2.1 Å from the guest) lies off the sites, or shares one.", "guest's nearest atoms' distances, Å": {"Ru": [2.04, 2.09, 2.6], "O": [2.09, 2.18, 2.2, 2.27]}, "guest's Bader charge, e": -0.58, "guest's Bader volume, Å³": 8.3, "quanta of the guest's vibrations, meV": [31, 53, 63], "relaxation volume, Å³": 1.5, "strain energy of the fixed cell, eV": 0.0, "atoms around the guest (x y z from it, Å)": "Ru 1.92 0.31 0.61; O 1.11 -1.57 0.81; Ru -0.21 -1.90 -0.85; O -1.82 -0.71 -0.98; O 1.32 1.45 -0.99; O -1.23 1.79 0.65; Ru -2.51 0.28 0.64; O 1.07 1.19 2.20; O 0.65 -1.01 -2.44; O -1.55 -0.59 2.17; Ru -0.27 2.60 -0.91; Ru -0.18 -2.00 2.22; O 2.86 -0.54 -0.94; O -1.10 -2.82 0.67; O -1.14 1.65 -2.44; Ru 2.03 0.37 -2.48; Ru -0.30 2.58 2.20"}, "the highest saddle for travel along [0 0 1], in r²SCAN": {"on a hop in which": "the guest moves 1.29 Å", "form": "The guest lies 1.44 Å from the nearest site, which is one of O.", "guest's nearest atoms' distances, Å": {"Ru": [1.92, 2.49], "O": [2.11, 2.14, 2.25, 2.33, 2.36, 2.46]}, "guest's Bader charge, e": -0.6, "guest's Bader volume, Å³": 8.3, "quanta of the guest's vibrations across the path, meV": [48, 73], "relaxation volume, Å³": 1.9, "strain energy of the fixed cell, eV": 0.0, "atoms around the guest (x y z from it, Å)": "Ru 0.08 1.92 -0.11; O -1.80 1.10 -0.15; O 1.68 -1.32 -0.13; O 1.12 1.22 1.53; O 1.06 1.15 -1.73; O -0.85 -1.64 1.46; O -0.83 -1.59 -1.68; Ru 0.08 -2.49 -0.12; Ru -2.20 -0.20 1.39; Ru -2.21 -0.19 -1.64; Ru 2.38 -0.28 1.44; Ru 2.38 -0.29 -1.67; O -3.09 -1.10 -0.13; O 3.24 0.60 -0.12; O -1.28 0.66 2.96; O -0.77 2.87 1.45; O -0.76 2.87 -1.68"}, "the highest saddle for travel in all three dimensions, in r²SCAN": {"on a hop in which": "an atom of O moves 0.69 Å", "form": "The guest is on a site of O, 0.38 Å from its centre. An atom of O (2.2 Å from the guest) lies off the sites, or shares one.", "guest's nearest atoms' distances, Å": {"Ru": [2.01, 2.12, 2.17], "O": [2.24, 2.47, 2.53, 2.55]}, "guest's Bader charge, e": -0.66, "guest's Bader volume, Å³": 9.4, "quanta of the guest's vibrations, meV": [28, 45, 66], "relaxation volume, Å³": 3.7, "strain energy of the fixed cell, eV": 0.01, "atoms around the guest (x y z from it, Å)": "Ru 1.15 -0.72 1.48; Ru -1.23 1.72 -0.16; Ru 1.07 -0.61 -1.78; O 0.44 1.26 -1.79; O 1.98 -1.47 -0.19; O -0.22 -2.08 1.43; O -2.01 0.77 1.38; O -0.26 -2.04 -1.72; O -2.04 0.77 -1.67; O -0.25 2.49 1.38; O -2.48 -1.53 -0.15; O 2.48 0.69 1.39; O 0.25 0.20 2.98; Ru -1.12 -2.91 -0.15; O 2.65 0.66 -1.72; O 0.07 -0.03 -3.45"}, "path": {"about": "These hops can be repeated without end, with any steps between forms that differ by under 0.35 Å, which are taken to have no barrier and aren't listed. Energies here are r²SCAN's with the quicker settings, which can be 0.1 eV or more off, over form A, which is the lowest. A form with no energy wasn't fully relaxed in DFT, and its shape may be a learned potential's.", "forms": {"A": {"energy, eV": 0.0, "form": "The guest lies 1.39 Å from the nearest site, which is one of O. Site with no atom of its own within 0.7 Å: O (1.4 Å from the guest). An atom of O (2.1 Å from the guest) lies off the sites, or shares one.", "guest's nearest atoms' distances, Å": {"Ru": [2.04, 2.09, 2.6], "O": [2.09, 2.18, 2.2, 2.27]}}}, "hops": [{"from": "A", "to": "A", "in which": "the guest moves 0.62 Å", "top, eV": 0.1}, {"from": "A", "to": "A", "in which": "the guest moves 1.29 Å", "top, eV": 0.14}]}, "notes_on_the_results": {"doubts": ["At a limiting saddle it's mostly the host's atoms that move, so its prefactor assumes a quantum of 20 meV for them.", "A hop for a further direction lies only a little under the highest by a single point, and its saddle wasn't converged, so that barrier might be higher."]}, "run_times": ["a perfect crystal, relaxed in r²SCAN in VASP, 3 runs (2 to 6 atoms): 171 to 613 s each on 32 vCPUs (AMD EPYC).", "a perfect crystal, relaxed in PBEsol in VASP, 2 runs (2 to 6 atoms): 61 to 317 s each on 32 vCPUs (AMD EPYC).", "a perfect crystal, relaxed in RPBE in VASP, 2 runs (2 to 6 atoms): 104 to 444 s each on 32 vCPUs (AMD EPYC).", "a perfect crystal, relaxed in r²SCAN+rVV10 in VASP, 2 runs (2 to 6 atoms): 169 to 562 s each on 32 vCPUs (AMD EPYC, Intel Xeon).", "a reference gas, relaxed in r²SCAN in VASP, with its vibrations, 4 runs (2 atoms): 197 to 478 s each on 16 vCPUs (AMD EPYC, Intel Xeon).", "a reference gas, relaxed in PBEsol in VASP, with its vibrations, 4 runs (2 atoms): 142 to 297 s each on 16 vCPUs (AMD EPYC, Intel Xeon).", "a reference gas, relaxed in RPBE in VASP, with its vibrations, 4 runs (2 atoms): 90 to 297 s each on 16 vCPUs (AMD EPYC).", "a reference gas, relaxed in r²SCAN+rVV10 in VASP, with its vibrations, 4 runs (2 atoms): 550 to 1,077 s each on 16 vCPUs (AMD EPYC).", "single points in r²SCAN and r²SCAN+rVV10 in VASP, with Bader charges by critic2, and r²SCAN's levels on the fine mesh, 10 runs (144 to 145 atoms): 7,766 to 21,774 s each on 32 vCPUs (AMD EPYC, Intel Xeon).", "a PBEsol single point in VASP, on the coarse mesh, 10 runs (144 to 145 atoms): 1,091 to 2,478 s each on 16 vCPUs (AMD EPYC, Intel Xeon).", "a RPBE single point in VASP, on the coarse mesh, 10 runs (144 to 145 atoms): 1,694 to 2,529 s each on 16 vCPUs (AMD EPYC, Intel Xeon).", "a search for forms and paths with the learned potential PET-MAD-S 1.6, which only proposes structures (145 atoms): 2,584 s on 8 vCPUs (AMD EPYC).", "a search for forms and paths with the learned potential PET-OMat-S 1.0, which only proposes structures (145 atoms): 2,522 s on 8 vCPUs (AMD EPYC).", "the choice of the next runs, with any further paths from the learned potential PET-MAD-S 1.6, 12 runs: 3 to 1,529 s each on 4 vCPUs (AMD EPYC, Intel Xeon).", "a r²SCAN single point in VASP, to screen a proposed structure, 63 runs (145 atoms): 763 to 3,930 s each on 16 vCPUs (AMD EPYC, Intel Xeon).", "a r²SCAN relaxation in VASP, with the guest's force constants, 3 runs (145 atoms): 3,305 to 5,065 s each on 32 vCPUs (AMD EPYC, Intel Xeon).", "a r²SCAN search for a saddle in VASP, with the guest's force constants and a descent to its ends, 15 runs (145 atoms): 1,832 to 20,597 s each on 32 vCPUs (AMD EPYC, Intel Xeon).", "PBEsol single points in VASP, with and without spin, 2 runs (145 atoms): 2,501 to 2,952 s each on 16 vCPUs (Intel Xeon)."]}